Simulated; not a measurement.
{"material": "amorphous As₅₆Te₄₄", "family": "chalcogenide glasses", "design": {"Ge": 0, "As": 56, "Sb": 0, "Si": 0, "Ga": 0, "chalcogens": {"Te": 100}}, "nominal_atomic_percent": {"As": 56, "Te": 44.0}, "method": "One small cell of this glass, which a learned potential quenched from the melt. r²SCAN-D3 in the DFT code relaxed the atoms without spin, in a cell whose volume the potential had set, and HSE06 was run on the result. A gap lies between a cell's highest filled and lowest empty levels at Γ. The gap without tail states leaves about four orbitals per hundred atoms out of each band. The formation energy is from the elements' crystals, with no correction. The quench is many orders of magnitude faster than any real melt's, and the glass has no hydrogen or pores, so a deposited film may be denser or lighter. This composition may crystallise or unmix when it is really melted. In tests r²SCAN-D3 lowered the potential's resting cells by 20 to 75 meV/atom, so the potential's structures are approximate.", "check_against_measurements": "None of these values has been checked against measurements.", "atoms_in_the_cell": {"As": 46, "Te": 36}, "shows_crystalline_order": false, "formation_energy_ev_per_atom": 0.116, "r2scan_gap_ev": 0.714, "r2scan_gap_without_tail_states_ev": 1.068, "hse06_gap_ev": 1.035, "hse06_gap_without_tail_states_ev": 1.402, "relaxation": {"converged": true, "steps": 24, "energy_change_ev": -2.504, "largest_force_left_ev_per_angstrom": 0.04}, "structure_from_the_learned_potential": {"cubic_cell_side_angstrom": 13.638, "positions_angstrom": {"As": [[6.165, 1.909, 11.363], [12.055, 0.453, 11.283], [5.046, 9.076, 2.201], [1.201, 4.136, 1.437], [6.202, 9.886, 7.573], [3.257, 12.138, 7.443], [12.551, 7.372, 5.921], [8.275, 12.57, 4.687], [5.356, 5.245, 8.235], [12.096, 9.788, 5.448], [10.615, 12.553, 3.857], [0.229, 10.498, 7.02], [7.244, 8.922, 13.019], [7.595, 1.111, 1.987], [0.219, 12.878, 10.017], [8.056, 1.39, 4.44], [3.728, 3.949, 9.565], [9.043, 12.485, 7.032], [10.971, 5.183, 9.796], [11.978, 9.825, 13.236], [11.729, 3.324, 8.338], [4.071, 3.916, 13.38], [5.484, 12.214, 13.344], [7.821, 7.65, 9.757], [9.974, 1.691, 1.51], [3.206, 0.806, 8.366], [9.144, 7.862, 11.843], [3.843, 1.703, 12.256], [0.561, 8.148, 7.819], [2.239, 12.734, 5.242], [5.804, 8.4, 11.056], [9.371, 4.095, 1.777], [3.541, 2.312, 6.35], [10.495, 1.41, 3.912], [0.695, 0.824, 8.16], [6.936, 3.471, 1.624], [8.358, 9.443, 4.7], [9.886, 12.035, 1.53], [0.276, 2.902, 9.454], [4.346, 0.53, 0.745], [6.525, 3.93, 12.834], [8.663, 10.001, 7.14], [12.682, 8.3, 9.783], [5.515, 12.022, 6.425], [13.158, 5.99, 10.62], [5.821, 3.167, 6.906]], "Te": [[2.859, 8.629, 9.34], [10.316, 9.407, 1.672], [7.57, 0.017, 12.499], [1.067, 9.432, 11.287], [13.623, 2.347, 12.14], [12.242, 6.212, 13.106], [10.076, 10.279, 11.443], [12.103, 11.441, 8.7], [13.128, 4.284, 5.215], [8.639, 5.431, 6.057], [6.402, 7.081, 1.029], [1.765, 4.728, 7.963], [5.907, 8.476, 5.133], [7.486, 5.053, 9.839], [3.511, 6.854, 6.378], [0.392, 1.564, 1.836], [3.21, 5.596, 11.565], [12.66, 5.16, 2.627], [0.24, 1.581, 4.678], [4.254, 0.625, 4.411], [1.88, 7.297, 0.714], [6.858, 13.567, 8.032], [10.31, 1.511, 9.562], [2.507, 10.229, 4.314], [9.586, 7.124, 4.085], [6.432, 11.333, 2.021], [2.757, 6.947, 3.512], [9.9, 4.591, 12.877], [2.065, 12.896, 0.894], [13.566, 9.886, 3.268], [10.727, 7.086, 7.859], [3.174, 4.213, 3.226], [6.089, 10.848, 10.186], [3.287, 9.652, 0.187], [12.272, 12.327, 0.413], [6.261, 4.519, 4.701]]}}, "structure_relaxed_by_dft": {"cubic_cell_side_angstrom": 13.638, "positions_angstrom": {"As": [[6.391, 1.888, 11.353], [11.897, 0.194, 11.357], [5.07, 9.113, 2.231], [1.063, 3.818, 1.49], [6.021, 9.812, 7.797], [3.124, 12.276, 7.483], [12.95, 7.251, 6.2], [8.313, 12.487, 4.692], [5.419, 5.401, 8.277], [12.117, 9.512, 5.422], [10.686, 12.528, 3.931], [0.07, 10.696, 6.917], [7.151, 8.897, 12.961], [7.589, 1.204, 2.1], [0.1, 12.879, 9.929], [8.185, 1.393, 4.573], [3.762, 4.112, 9.605], [8.942, 12.366, 7.064], [11.097, 5.323, 9.688], [11.94, 9.833, 13.217], [11.759, 3.208, 8.589], [4.127, 3.569, 13.261], [5.819, 12.218, 13.369], [7.925, 7.627, 9.798], [9.949, 1.659, 1.484], [3.229, 0.945, 8.332], [9.206, 7.994, 11.951], [4.033, 1.398, 12.007], [0.328, 8.544, 8.096], [2.368, 12.781, 5.181], [5.819, 8.245, 10.961], [9.451, 4.082, 1.782], [3.463, 2.429, 6.285], [10.592, 1.396, 3.879], [0.733, 0.999, 8.25], [6.998, 3.568, 1.6], [8.344, 9.39, 4.818], [10.054, 12.04, 1.59], [0.302, 2.913, 9.702], [4.488, 0.435, 0.619], [6.537, 3.933, 12.794], [8.445, 9.888, 7.316], [12.416, 8.574, 10.022], [5.433, 11.913, 6.603], [13.144, 6.255, 10.701], [5.773, 3.271, 7.01]], "Te": [[2.891, 8.425, 8.699], [10.27, 9.411, 1.717], [7.871, 0.1, 12.543], [0.764, 9.78, 11.208], [13.511, 2.07, 12.16], [12.249, 6.235, 13.227], [9.968, 10.522, 11.564], [11.918, 11.795, 8.421], [13.321, 4.144, 5.231], [8.666, 4.628, 5.342], [6.495, 7.175, 1.126], [1.773, 4.839, 7.97], [5.867, 8.625, 4.778], [7.662, 4.969, 9.666], [3.091, 6.785, 6.436], [0.678, 1.324, 2.203], [3.085, 5.406, 11.745], [12.52, 4.736, 2.696], [0.333, 1.392, 5.061], [4.378, 0.727, 4.454], [1.592, 8.128, 0.27], [6.826, 13.527, 8.085], [10.195, 1.568, 9.864], [2.612, 10.224, 4.457], [9.499, 6.984, 4.138], [6.469, 11.393, 2.139], [2.004, 7.164, 2.901], [9.757, 4.901, 12.922], [2.455, 12.42, 0.884], [0.023, 10.029, 3.384], [10.741, 6.812, 7.572], [3.034, 4.602, 3.019], [6.28, 10.765, 10.193], [3.586, 10.044, 13.285], [12.515, 12.22, 0.569], [5.987, 4.344, 4.62]]}}, "run_times": ["a learned potential's quench at 0.5 K/ps in LAMMPS, 4 melts to a run, 4 runs (400 atoms): 4,538 to 5,617 s each on 4 vCPUs (AMD EPYC, Intel Xeon).", "a learned potential's quench of 6 small cells in LAMMPS (79 atoms): 221 s on 4 vCPUs (AMD EPYC).", "r²SCAN-D3 relaxation, 6 runs (79 to 82 atoms): 166 to 471 s each on 16 vCPUs (AMD EPYC, Intel Xeon).", "r²SCAN-D3 single point, 6 runs (79 to 82 atoms): 13 to 16 s each on 16 vCPUs (Intel Xeon).", "HSE06 single point, 6 runs (79 to 82 atoms): 32 to 112 s each on 16 vCPUs (Intel Xeon)."]}